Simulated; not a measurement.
{"material": "I-42d MgGeAs₂(110) on I4/m Ga₂Te₅(101)", "family": "junctions of semiconductors and insulators", "design": {"substrate": "Ga2Te5", "film": "MgGeAs2", "fit": 1}, "method": "One abrupt interface between two stoichiometric slabs in vacuum, at 0 K, with the film strained to the substrate. Indices are on the axes of each space group's standard setting. Each crystal was relaxed beforehand in r²SCAN+rVV10 in VASP. The learned potential PET-MAD ranked its faces and endings, and with D3 chose the arrangement, and but for magnetic metals and some other magnets set the film's thinning and inner displacements and each slab's far face, which DFT holds as they are. r²SCAN+rVV10 in our DFT code (PAW, 480 eV, dipole correction) relaxed up to 6 Å on each side of the interface, and the same atoms of each slab alone, for up to three pairs of endings. The values are those of the pair with the highest work of separation less the cost of its two cuts, which is the potential's less what the bare slabs gain in DFT. Band edges are those of the unstrained bulk crystals in HSE06, plus any spin–orbit shift from r²SCAN in VASP, lined up by the atoms' potentials in each slab's middle, and followed to the interface along any field there.", "check_against_measurements": {"summary": "The valence offsets were compared with published measurements on 103 pairs, whatever face was measured, and the conduction offsets on 40, many of them derived from measured gaps. They were 0.91 and 0.93 eV off (root mean square). Half of the valence offsets were within 0.38 eV, but 19 missed by over 1 eV, and the worst by 3.9 eV. Sorted afterwards, those with a face that is said to be made neutral by a partly filled plane, or with a warning of a field, did no better than predicting no change, and those with a gap of over 6 eV were about 1.2 eV off. The work and the dipole are unchecked. About a fifth of the library was added after this comparison: most of its magnets, ordered alloys and semimetals, every crystal of over 24 atoms, and those with Pr, Nd or a noble gas.", "properties": {"valence offset": {"bar": "missed, with a mean error in a change of 0.92 eV, against a bar of 0.35 and 1.76 for predicting no change", "least_change_taken_as_resolved": "0.95 eV"}, "conduction offset": {"bar": "missed, with a mean error in a change of 0.70 eV, against a bar of 0.35 and 1.42 for predicting no change", "least_change_taken_as_resolved": "0.95 eV"}}}, "known_limit": "Our DFT code often warns that a k-mesh, which is shifted off Γ, lacks the crystal's symmetry. For 107 bulk crystals with that warning, the HSE06 gaps were within 0.1 eV of VASP's. Its effect on the slabs is untested.", "warnings": ["Nothing tests how far the two crystals would react in time, or whether this interface could be grown. Other faces, endings or oxygen contents can give very different values."], "substrate": {"formula": "Ga2Te5", "space_group": "I4/m", "lattice_lengths_A": [8.016, 8.016, 6.861], "face": "(101)", "cells_in_the_ending": 1, "outer_planes_before_relaxing": "Te, Ga at 0.4 Å, Te at 0.8 Å, Te at 1.7 Å", "on_the_relaxed_bare_face": "each element's outermost atom lies at a depth of 0.0 Å for Te and 1.5 Å for Ga", "hse06_gap_eV": 1.5, "r2scan_rvv10_gap_without_spin_orbit_coupling_eV": 1.18, "spin_orbit_coupling_included": true, "bare_ionisation_energy_eV": 5.47, "bare_electron_affinity_eV": 3.98}, "film": {"formula": "MgGeAs2", "space_group": "I-42d", "lattice_lengths_A": [5.944, 5.944, 11.071], "face": "(110)", "cells_in_the_ending": 1, "outer_planes_before_relaxing": "MgGeAs₂, MgGeAs₂ at 2.2 Å", "on_the_relaxed_bare_face": "each element's outermost atom lies at a depth of 0.0 Å for As, 0.8 Å for Mg and 0.9 Å for Ge", "note": "The lattice lengths are the unstrained crystal's, and the bare levels the strained film's.", "hse06_gap_eV": 1.51, "r2scan_rvv10_gap_without_spin_orbit_coupling_eV": 1.25, "spin_orbit_coupling_included": true, "bare_ionisation_energy_eV": 5.22, "bare_electron_affinity_eV": 3.71}, "fit": "1 cell of MgGeAs₂(110) on 1 of Ga₂Te₅(101), with [1-11] along [1-1-1], in 42.3 Å² and 79 atoms; the film is strained by −4.6% and −4.7% in the plane and +4.3% along its normal", "values": {"valence_offset_eV": 0.44, "conduction_offset_eV": 0.46, "work_of_separation_J_per_m2": 0.89, "shortest_distance_across_A": 2.39, "interface_dipole_eV": 0.19, "alignment": "staggered (type II), with the lower conduction edge in Ga₂Te₅ and the higher valence edge in MgGeAs₂"}, "standard_errors": {}, "definitions": {"valence_offset_eV": "The film's valence edge less the substrate's.", "conduction_offset_eV": "The film's conduction edge less the substrate's.", "work_of_separation_J_per_m2": "The energy to part the interface into two relaxed slabs, with the film still strained.", "shortest_distance_across_A": "The shortest distance between an atom of the substrate and one of the film.", "interface_dipole_eV": "How far joining raises the film's levels against the substrate's, from where a common vacuum level puts them."}, "search": ["the learned potential PET-MAD, with D3's dispersion, relaxed 32 placings, and has a work of separation of 0.93 J/m² for this one", "Ga₂Te₅ ends, before relaxing and in one cell of its face, in Te, Ga at 0.4 Å, Te at 0.8 Å, Te at 1.7 Å", "MgGeAs₂ ends, before relaxing and in one cell of its face, in MgGeAs₂, MgGeAs₂ at 2.2 Å"], "other_endings": [], "bonding": "shortest distance across 2.39 Å (As–Ga, the film's atom first); contacts within 1.17 times their covalent radii and 0.7 Å of both atoms' shortest: As–Ga 2.4 per nm² at 2.39 Å, Ge–Te 2.4 per nm² at 2.66 Å, Mg–Te 2.4 per nm² at 3.03 Å", "structure": {"cell_A": [[6.626, 0.0, 0.0], [1.776, 6.383, 0.0], [0.0, 0.0, 64.0]], "symbols": "Te Ga Te Te Te Ga Te Te Ga Te Te Te Ga Te Te Ga Te Te Te Ga Te Te Ga Te Te Te Ga Te Te Ga Te Te Te Ga Te As Mg Ge As As Mg Ge As As Mg Ge As As Mg Ge As As Mg Ge As As Mg Ge As As Mg Ge As As Mg Ge As As Mg Ge As As Mg Ge As As Mg Ge As", "substrate_atoms": 35, "positions_from_the_learned_potential_A": [[3.45, 4.49, 7.51], [2.31, 2.76, 8.94], [6.55, 1.8, 8.5], [5.63, 4.57, 9.3], [3.33, 0.95, 10.53], [0.71, 0.62, 10.76], [1.69, 4.56, 11.17], [6.38, 1.68, 13.0], [7.35, 5.58, 13.42], [4.73, 5.31, 13.76], [2.26, 1.71, 14.72], [1.55, 4.5, 15.69], [5.57, 4.23, 16.03], [4.75, 1.75, 16.44], [4.61, 5.36, 18.22], [3.79, 2.88, 18.63], [1.18, 2.61, 18.97], [7.11, 5.4, 19.93], [4.63, 1.8, 20.9], [2.02, 1.53, 21.24], [2.98, 5.43, 21.65], [1.05, 2.67, 23.43], [0.24, 0.18, 23.84], [6.03, 6.29, 24.18], [3.55, 2.7, 25.15], [2.85, 5.49, 26.11], [6.87, 5.22, 26.45], [6.05, 2.73, 26.87], [5.87, 6.38, 28.61], [5.05, 3.91, 29.01], [2.46, 3.55, 29.41], [1.8, 6.36, 30.28], [5.94, 2.74, 31.25], [3.25, 2.59, 31.74], [2.55, 0.03, 31.9], [3.14, 3.32, 56.49], [2.97, 5.75, 55.72], [5.08, 2.51, 55.6], [5.36, 0.19, 56.07], [6.55, 3.42, 53.96], [2.4, 2.79, 53.98], [6.45, 5.82, 53.87], [2.43, 0.24, 53.64], [5.7, 0.17, 51.78], [5.64, 2.72, 51.62], [3.13, 5.88, 51.63], [3.2, 3.5, 51.54], [2.33, 0.31, 49.58], [6.53, 5.93, 49.45], [2.26, 2.69, 49.45], [6.61, 3.39, 49.32], [3.3, 3.39, 47.39], [3.22, 5.93, 47.26], [5.57, 2.69, 47.26], [5.65, 0.31, 47.13], [6.53, 3.51, 45.2], [2.33, 2.74, 45.06], [6.46, 5.88, 45.07], [2.41, 0.2, 44.94], [5.73, 0.19, 43.0], [5.64, 2.73, 42.88], [3.15, 5.88, 42.87], [3.22, 3.5, 42.74], [2.33, 0.31, 40.81], [6.53, 5.93, 40.68], [2.26, 2.69, 40.68], [6.61, 3.39, 40.55], [3.31, 3.4, 38.63], [3.19, 5.94, 38.49], [5.58, 2.69, 38.48], [5.61, 0.31, 38.34], [6.57, 3.52, 36.45], [2.33, 2.67, 36.33], [6.5, 5.91, 36.22], [2.4, 0.14, 36.16], [5.57, 0.08, 34.02], [5.57, 2.7, 34.21], [3.04, 5.8, 34.15], [3.08, 3.43, 33.98]], "relaxed_positions_A": [[3.45, 4.49, 7.51], [2.31, 2.76, 8.94], [6.55, 1.8, 8.5], [5.63, 4.57, 9.3], [3.33, 0.95, 10.53], [0.71, 0.62, 10.76], [1.69, 4.56, 11.17], [6.38, 1.68, 13.0], [7.35, 5.58, 13.42], [4.73, 5.31, 13.76], [2.26, 1.71, 14.72], [1.55, 4.5, 15.69], [5.57, 4.23, 16.03], [4.75, 1.75, 16.44], [4.61, 5.36, 18.22], [3.79, 2.88, 18.63], [1.18, 2.61, 18.97], [7.11, 5.4, 19.93], [4.63, 1.8, 20.9], [2.02, 1.53, 21.24], [2.98, 5.43, 21.65], [1.05, 2.67, 23.43], [0.24, 0.18, 23.84], [6.03, 6.29, 24.18], [3.55, 2.7, 25.15], [2.85, 5.49, 26.11], [6.87, 5.22, 26.45], [6.05, 2.73, 26.87], [5.88, 6.36, 28.6], [5.08, 3.9, 29.03], [2.49, 3.56, 29.42], [1.83, 6.36, 30.28], [5.93, 2.72, 31.26], [3.24, 2.59, 31.76], [2.55, 0.03, 31.92], [3.14, 3.33, 56.51], [2.97, 5.76, 55.74], [5.08, 2.52, 55.62], [5.36, 0.2, 56.09], [6.55, 3.43, 53.98], [2.4, 2.79, 54.0], [6.45, 5.82, 53.89], [2.43, 0.24, 53.66], [5.7, 0.17, 51.8], [5.64, 2.72, 51.64], [3.14, 5.89, 51.65], [3.21, 3.51, 51.56], [2.34, 0.32, 49.6], [6.53, 5.93, 49.47], [2.26, 2.7, 49.47], [6.62, 3.4, 49.34], [3.3, 3.39, 47.41], [3.22, 5.93, 47.28], [5.58, 2.69, 47.28], [5.65, 0.32, 47.15], [6.54, 3.51, 45.22], [2.33, 2.74, 45.08], [6.46, 5.89, 45.09], [2.42, 0.2, 44.96], [5.73, 0.2, 43.02], [5.64, 2.74, 42.9], [3.15, 5.89, 42.89], [3.22, 3.51, 42.76], [2.34, 0.32, 40.83], [6.53, 5.93, 40.7], [2.26, 2.7, 40.7], [6.62, 3.4, 40.57], [3.3, 3.4, 38.64], [3.19, 5.95, 38.52], [5.58, 2.7, 38.51], [5.61, 0.32, 38.35], [6.57, 3.52, 36.46], [2.33, 2.67, 36.35], [6.5, 5.92, 36.23], [2.39, 0.14, 36.17], [5.54, 0.08, 34.01], [5.54, 2.69, 34.26], [3.02, 5.83, 34.17], [3.06, 3.45, 33.98]], "largest_force_eV_per_A": 0.029}, "run_times": ["structure search with the learned potential PET-MAD and D3 (79 atoms): 220 s on 16 vCPUs (AMD EPYC).", "r²SCAN+rVV10 potentials and edges of a bulk crystal in our DFT code, 2 runs (7 to 8 atoms): 6 to 7 s each on 16 vCPUs (AMD EPYC, Intel Xeon).", "HSE06 band edges of a bulk crystal in our DFT code, 2 runs (7 to 8 atoms): 8 to 21 s each on 16 vCPUs (AMD EPYC).", "r²SCAN+rVV10 relaxation of a slab in our DFT code, 3 runs (35 to 79 atoms): 41 to 332 s each on 16 vCPUs (AMD EPYC).", "r²SCAN+rVV10 single point of a slab in our DFT code, 3 runs (35 to 79 atoms): 24 to 345 s each on 16 vCPUs (AMD EPYC, Intel Xeon)."]}